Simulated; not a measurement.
{"property": "nucleation of a metal on a surface: a small cluster, flat against heaped", "metal": "Bi", "atoms": 3, "substrate": "monolayer WSe₂", "series": ["Bi clusters on monolayer WSe₂, by the number of atoms", "Clusters of 3 atoms on monolayer WSe₂, by the metal", "Clusters of 3 Bi atoms, by the substrate"], "slab": "It's one free-standing layer. Its cell has 48 atoms.", "method": "Plane-wave PAW DFT, with a dipole correction, a 2×2 k-mesh and 0.03 eV of Gaussian smearing, from which the energies are extrapolated to none. r²SCAN+rVV10 (cutoff 450 eV) chose the structures. PBEsol (420 eV) and rev-vdW-DF2 (420 eV) relaxed those again wherever they give a value, with no wider search. Each of these has its own lattice constant. In the DFT code each final energy had a search for lower electronic states with collinear spins, which doesn't try every magnetic order. There is no spin–orbit, zero-point or thermal term, and no vibrations were calculated. The free atom is in each method's lowest state, which needn't be the real atom's.", "search": "The learned potentials PET-MAD-S v1.6.0 and PET-OMat-S v1.0.0 (with D3) and a third one relaxed 370 random, grown and altered starts, and any that split or came within 4.3 Å of its periodic image was dropped. r²SCAN+rVV10 at 450 eV on a 1×1 k-mesh shifted off Γ began to relax 8 of their low structures, and went on with 7, of which 3 had the full settings. A potential also chose some of the relaxations' steps, but every structure here ends on DFT's own forces (at most 0.06 eV/Å, or 0.08 in the other relaxed methods).", "definitions": "A cluster is heaped if an atom sits on top of others, or stands over 1.2 Å above one and clearly further from the slab, so an upright one counts. Any other is called flat, and can be tilted, puckered or even three-dimensional. Either may be a saddle. One under which a bond of the slab has parted counts apart, as reacted. Reactions, alloying and defects weren't searched for. But for their difference, the energies are of the lower of flat and heaped, and a positive binding is a gain.", "known_errors": "This method missed our own marks against measurements. In r²SCAN+rVV10, dimers' binding on metals had a median error of 47% (0.09 eV; always guessing the measured median gives 34%), too strong in 6 of 14, with the right sign in 10 of 11 changes over 0.1 eV. Lone atoms' binding, nearly all on metals, had a median error of 26% (0.53 eV; always guessing the measured median gives 15%), too strong in 21 of 26, with the right sign in 48 of 62 changes over 0.1 eV. Whether the flat cluster of six is the lower gave the observed wetting in 50 of 59 pairs, and wrongly said 'wets' in 9 and 'does not wet' in 0, while guessing that metals alone are wetted gets 50. No nitride, silica or passivated face was among these. A search of twice the effort from another seed, on 25 random pairs of this sort, ended over 0.1 eV lower for 8 of 129 structures and as much higher for 1 (by at most 1.2 eV, or 11% of that one's binding against free atoms). It found 6 forms that the first hadn't, and missed 3. With a denser mesh (and a metal one layer thicker) or a wider sheet, the binding per atom of 12 clusters of four against free atoms moved by at most 0.09 eV (2%). Heaped less flat moved by at most 0.11 eV (10% of its mean size), but for one case whose new search missed the lowest heap, by 2.0 eV.", "energies_eV": {"heaped less flat, for the whole cluster (positive if flat is lower)": {"r²SCAN+rVV10": 0.22, "PBEsol": 0.22, "rev-vdW-DF2": 0.26}, "binding per atom, against lone adatoms": {"r²SCAN+rVV10": 1.4, "PBEsol": 1.74, "rev-vdW-DF2": 1.63}, "binding of the last atom, against a lone adatom": {"r²SCAN+rVV10": 2.15, "PBEsol": 2.45, "rev-vdW-DF2": 2.22}, "binding per atom, against free atoms": {"r²SCAN+rVV10": 1.69, "PBEsol": 2.0, "rev-vdW-DF2": 1.97}}, "agreement_on_the_sign": {"heaped less flat, for the whole cluster (positive if flat is lower)": "all 3 methods agree", "binding per atom, against lone adatoms": "all 3 methods agree"}, "structures_in_r²SCAN+rVV10": {"surface_cell_ang": [[13.2, 0.0], [6.6, 11.43]], "flat": {"shape": "planar", "raised_atoms": 0, "distances_between_neighbours_ang": [2.86, 2.88, 3.0], "each_atom's_nearest_in_the_slab_ang": ["Se 3.75", "Se 3.70", "Se 3.45"], "heights_over_the_clean_slab's_highest_atom_but_H_ang": [3.43, 3.32, 3.39], "largest_move_of_a_slab_atom_but_H_ang": 0.01, "bader_charge_e": 0.16, "atoms'_Hirshfeld_moments_muB": [0.6, 0.5, -0.4], "moment_of_the_cell_muB": 1.0, "highest_filled_and_lowest_empty_level_on_the_mesh_from_the_vacuum_eV": [-4.49, -3.65], "binding_within_the_cluster_lifted_off_and_frozen_eV": 4.39, "binding_of_that_frozen_cluster_to_the_slab_eV": 0.69, "distance_to_its_periodic_image_ang": 10.6, "atoms_from_its_middle_ang": ["Bi 1.71 -0.12 0.05", "Bi -0.82 1.49 -0.06", "Bi -0.89 -1.37 0.01"], "nearest_slab_atoms_ang": ["Se -0.94 -1.89 -3.40", "Se 0.72 0.98 -3.39", "Se -2.59 0.97 -3.39", "Se 2.37 -1.88 -3.39"]}, "heaped": {"shape": "planar", "raised_atoms": 1, "distances_between_neighbours_ang": [2.86, 2.87, 3.03], "each_atom's_nearest_in_the_slab_ang": ["Se 3.71", "Se 3.68", "Se 6.22"], "heights_over_the_clean_slab's_highest_atom_but_H_ang": [3.34, 3.62, 6.01], "largest_move_of_a_slab_atom_but_H_ang": 0.01, "bader_charge_e": 0.08, "atoms'_Hirshfeld_moments_muB": [-0.4, 0.7, 0.7], "moment_of_the_cell_muB": 1.0, "highest_filled_and_lowest_empty_level_on_the_mesh_from_the_vacuum_eV": [-4.51, -3.63], "binding_within_the_cluster_lifted_off_and_frozen_eV": 4.39, "binding_of_that_frozen_cluster_to_the_slab_eV": 0.46, "distance_to_its_periodic_image_ang": 10.6, "atoms_from_its_middle_ang": ["Bi 1.17 0.54 -0.98", "Bi -1.48 -0.51 -0.71", "Bi 0.31 -0.03 1.69"], "nearest_slab_atoms_ang": ["Se -1.80 -1.02 -4.33", "Se 1.51 -1.03 -4.33", "Se -0.15 1.84 -4.32", "Se 3.16 1.84 -4.32"]}}, "lone_adatom": {"binding_against_the_free_atom_eV": {"r²SCAN+rVV10": 0.29, "PBEsol": 0.26, "rev-vdW-DF2": 0.34}, "in_r²SCAN+rVV10": {"each_atom's_nearest_in_the_slab_ang": ["Se 3.69"], "heights_over_the_clean_slab's_highest_atom_but_H_ang": [3.16], "largest_move_of_a_slab_atom_but_H_ang": 0.01, "bader_charge_e": 0.08, "atoms'_Hirshfeld_moments_muB": [2.7], "moment_of_the_cell_muB": 3.0, "highest_filled_and_lowest_empty_level_on_the_mesh_from_the_vacuum_eV": [-5.14, -3.54]}}, "free_atom's_unpaired_electrons": {"r²SCAN+rVV10": 3.0, "PBEsol": 3.0, "rev-vdW-DF2": 3.0, "HSE06+D3(BJ)": 3.0}, "clean_slab_in_r²SCAN+rVV10": {"band_edges_from_the_vacuum_on_a_3x3_mesh_through_Gamma_eV": [-5.35, -3.64]}, "other_runs": "Those of the lone adatom, the clean slab and the other references are in this pair's record of two atoms, and each smaller cluster's in its own.", "run_times": ["relaxations with a learned potential, and not DFT, 4 runs (51 atoms): 1 to 14 s each on one shared H100.", "search for a cluster's structures on the learned potential PET-MAD-S v1.6.0 (51 atoms): 150 s on 8 vCPUs (Intel Xeon).", "search for a cluster's structures on the learned potential PET-OMat-S v1.0.0 (51 atoms): 131 s on 8 vCPUs (AMD EPYC).", "r²SCAN+rVV10 points of a first look at a cluster, in the DFT code (51 atoms): 179 s on 8 vCPUs (AMD EPYC).", "r²SCAN+rVV10 points of a first look at a cluster (first steps chosen on PET-MAD-S v1.6.0, corrected to them), in the DFT code, 4 runs (51 atoms): 177 to 330 s each on 8 vCPUs (AMD EPYC, AMD EPYC 9755, Intel Xeon).", "r²SCAN+rVV10 points of a first look at a cluster (first steps chosen on PET-OMat-S v1.0.0, corrected to them), in the DFT code, 3 runs (51 atoms): 105 to 386 s each on 8 vCPUs (AMD EPYC, Intel Xeon).", "r²SCAN+rVV10 points that relax a cluster (first steps chosen on PET-MAD-S v1.6.0, corrected to them), in the DFT code, 4 runs (51 atoms): 79 to 444 s each on 8 vCPUs (AMD EPYC, AMD EPYC 9755, Intel Xeon).", "r²SCAN+rVV10 points that relax a cluster (first steps chosen on PET-OMat-S v1.0.0, corrected to them), in the DFT code, 3 runs (51 atoms): 204 to 1,421 s each on 8 vCPUs (AMD EPYC, Intel Xeon).", "r²SCAN+rVV10 points that relax a cluster, with the search for lower states (first steps chosen on PET-MAD-S v1.6.0, corrected to them), in the DFT code, 2 runs (51 atoms): 814 to 1,517 s each on 16 vCPUs (Intel Xeon).", "r²SCAN+rVV10 points that relax a cluster, with the search for lower states (first steps chosen on PET-OMat-S v1.0.0, corrected to them), in the DFT code (51 atoms): 343 s on 16 vCPUs (AMD EPYC).", "PBEsol points that relax a cluster, with the search for lower states (first steps chosen on PET-MAD-S v1.6.0, corrected to them), in the DFT code (51 atoms): 304 s on 16 vCPUs (Intel Xeon).", "rev-vdW-DF2 points that relax a cluster, with the search for lower states (first steps chosen on PET-MAD-S v1.6.0, corrected to them), in the DFT code (51 atoms): 238 s on 16 vCPUs (Intel Xeon).", "r²SCAN+rVV10 single points of a cluster lifted off its slab, with the search for lower states, in the DFT code, 2 runs (3 atoms): 106 to 129 s each on 8 vCPUs (AMD EPYC 9755, Intel Xeon).", "PBEsol points that relax a cluster, with the search for lower states (first steps chosen on PET-OMat-S v1.0.0, corrected to them), in the DFT code (51 atoms): 227 s on 16 vCPUs (Intel Xeon 6975P-C).", "rev-vdW-DF2 points that relax a cluster, with the search for lower states (first steps chosen on PET-OMat-S v1.0.0, corrected to them), in the DFT code (51 atoms): 218 s on 16 vCPUs (AMD EPYC)."]}